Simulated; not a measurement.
{"reaction": "Ru(C6H6) + H2S → RuH(C6H6)(SH)", "what": "Oxidative addition in the gas: the metal inserts into the S–H bond of H2S.", "abbreviations": {"C6H6": "benzene, C6H6"}, "about": "One reaction of two uncharged molecules in the gas. The first is a precursor for atomic layer or chemical vapour deposition, a fragment of one or the product of its earlier exchanges, and the other a co-reactant, etchant, by-product or radical that it may meet. Such reactions run where doses overlap, and are only analogues of those on a surface. The reaction was listed by rule, so the same pair may react faster in another way, and its molecules may never have been made. Each is taken as a monomer, though some, such as BH3 and many of Al's, dimerise. Formulas show which atoms are joined, and no multiple bonds.", "method": {"program": "PySCF 2.15.1, in Gaussian basis sets with density fitting. Elements beyond Kr have scalar-relativistic core potentials, and lighter ones no relativity.", "search": "The learned potential OrbMol-v2 searched each molecule's shapes, conformers and spins. It sought the path from random guesses with the bonds half made, and by drawing the free molecules together, and followed each saddle down on both sides. Isomers of one complex are taken to interconvert freely.", "structures": "The lowest few forms of each molecule and the lowest path's saddles were relaxed in ωB97X-D3(BJ), in def2-TZVP with def2-SVP on C and H. So were that path's intermediates, and the reactants' complex and the deepest one where the potential binds them by over 34 kJ/mol, in one whole spin. That functional also gave the harmonic vibrations (by finite differences), the dipoles, the Mayer bond orders and the Hirshfeld charges, whose free atoms are spherical, spin-restricted Hartree–Fock ones. A structure that is marked as repeated is ωB97X-V's instead, as are its vibrations.", "energies": "Single points on those structures in def2-TZVPD, with no counterpoise correction. ωB97M-V is the main method, and each molecule has the spin that is lowest in it. Open shells are unrestricted, and so is a singlet saddle, pair's complex or molecule with a partly filled d shell, where ωB97X-D3(BJ) finds that lower. Those states were tested for stability only in that functional, from which the others start. The d⁰ molecules of Cr, Ru and Os were tested too, unless a doubt says otherwise, but are taken as open shells only where all four functionals prefer that by 8 kJ/mol or more, since exact exchange favours it. Other singlet molecules are restricted and untested. r²SCAN has no exact exchange, and usually puts barriers too low. Spin–orbit coupling is left out, but for the levels of free O, OH and halogen atoms, which are from separate first-order PBE0 runs in our DFT code.", "CCSD(T)": "On restricted Hartree–Fock orbitals with a frozen core, in def2-TZVPP, plus MP2's change on going to def2-QZVPP. It isn't extrapolated to a complete basis. Transition metals' outer s and p shells, and the d shells of Ga to Br and In to I, are correlated in these valence bases with no counterpoise correction, which overbinds their saddles and complexes (by up to 26 kJ/mol, or 39%, in a few tests in MP2).", "thermal_terms": "Ideal gases at 1 bar, of rigid rotors with unscaled harmonic vibrations, each in one conformer. The entropy of modes under about 100 cm⁻¹ is damped by Grimme's formula. All the methods share these terms.", "rates": "Transition-state theory from the free reactants over each saddle, with Eckart's tunnelling. That is in series with their meeting, as hard spheres 5 Å across, and with the products' parting, by detailed balance with such a meeting (or for a single product, with its falling apart at kT/h). They're forward rates, in the limit of high pressure, with any complex in a steady state. An error of 10 kJ/mol changes one eightfold at 300 °C. The shared entropies' error can be tenfold too, and isn't in the spread."}, "known_errors": ["Against measurements on small molecules, ωB97M-V missed three of our five marks. Its reaction enthalpies are off by 7 kJ/mol on average (8%) in 27 cases with no transition metal, which passed, and by 20 (24%) in 14 with one, which missed. Its 16 rates of abstraction are off threefold on average, which passed. Its 12 other rates are off twentyfold, and their changes between like cases by 106%, which missed. The worst are its only two of transition metals: Ti(NMe2)4 with NH3 is ten million times too slow, for no known reason, and Fe(CO)4 with H2, which changes spin, 20,000 times too fast. Its 20 activation energies are off by 7 kJ/mol (42%), which missed. In that order CCSD(T), which lacks that Ti case, is off by 6%, 16%, elevenfold, eightfold and 21%. Four more cases have no calculated rate. Nearly all the rates are of silanes and germanes, and none is of Mo, W, Ru, Rh or Ir, nor of an exchange between centres, a silylation, an addition to an oxo or a transfer of O.", "In 47 random cases with a rate, most of them small, a separate search from other random starts gave one over ten times higher in 1 (2%), by 300,000 times, and over ten times lower in 2.", "DFT refines only the potential's lowest saddle for a stage, unless that fails. "], "molecules": {"Ru(C6H6)": {"repeated": "So it was repeated in ωB97X-V, which gave any structure and vibrations here. ", "spin": "triplet", "other_spins_over_it_kJ_mol": {"singlet, as one determinant that mixes spins (⟨S²⟩ is 1.01 in ωB97M-V), so the pure spin's gap can be twice this": {"ωB97M-V": 33.9, "PW6B95-D3(BJ)": 31.0, "PBE0-D3(BJ)": 33.7, "r²SCAN-D4": 37.4}}, "charges_e": ["Ru +0.20"], "dipole_D": 0.64, "symmetry_number": 6}, "H2S": {"spin": "singlet", "reacting_bonds": ["S–H 1.34 Å, order 0.99"], "charges_e": ["S -0.13"], "dipole_D": 1.16, "symmetry_number": 2}, "RuH(C6H6)(SH)": {"spin": "singlet", "reacting_bonds": ["Ru–S 2.22 Å, order 1.18", "Ru–H 1.61 Å, order 0.88"], "charges_e": ["Ru +0.26"], "dipole_D": 5.22, "symmetry_number": 1}}, "the_parted_bond_in_the_product": "S–H 2.53 Å, order 0.06", "reaction_enthalpy_at_298_K_kJ_mol": {"ωB97M-V": -218.1, "PW6B95-D3(BJ)": -224.2, "PBE0-D3(BJ)": -230.8, "r²SCAN-D4": -263.1, "CCSD(T)": -249.5, "range": "45.0 kJ/mol, 19% of their mean size", "signs": "agree"}, "of_which_zero_point_kJ_mol": 12.3, "reaction_entropy_at_298_K_J_mol_K": -155.0, "ωB97M-V_reaction_free_energy_at_1_bar_kJ_mol": {"100 °C": -159.9, "200 °C": -143.9, "300 °C": -127.9, "400 °C": -112.1}, "paths": [{"whole_spin": "singlet", "tries": 88, "path": "The lowest found. A lower one may exist.", "stages": [{"imaginary_mode_cm-1": "548i", "enthalpy_over_the_free_reactants_at_298_K_kJ_mol": {"ωB97M-V": -47.2, "PW6B95-D3(BJ)": -52.0, "PBE0-D3(BJ)": -58.9, "r²SCAN-D4": -72.1, "range": "24.9 kJ/mol, 43% of their mean size", "signs": "agree"}, "of_which_zero_point_kJ_mol": 3.4, "entropy_at_298_K_J_mol_K": -126.1, "parting": ["S–H 1.38 Å, order 0.86"], "forming": ["Ru–S 2.41 Å, order 0.56", "Ru–H 2.22 Å, order 0.11"], "charge_on_the_first_reactants_atoms_e": -0.08, "spin_on_them": -0.03, "structure_Å": "Ru 0.00 0.00 0.00; C 0.71 -0.91 -1.87; H 1.65 -1.45 -2.07; C 0.65 0.50 -2.07; H 1.53 1.05 -2.41; C -0.56 1.20 -1.83; H -0.61 2.28 -1.97; C -1.71 0.50 -1.36; H -2.63 1.04 -1.15; C -1.64 -0.91 -1.16; H -2.52 -1.45 -0.79; C -0.44 -1.62 -1.43; H -0.39 -2.69 -1.26; S 0.58 1.56 1.74; H 0.90 0.82 2.82; H 1.65 1.09 1.01"}]}, {"whole_spin": "triplet", "tries": 264, "path": "The lowest found. A lower one may exist.", "stages": [{"saddle_between": "the reactants' complex and the product, by descents on the potential, whose saddle is like this one", "imaginary_mode_cm-1": "444i", "enthalpy_over_the_free_reactants_at_298_K_kJ_mol": {"ωB97M-V": -79.7, "PW6B95-D3(BJ)": -82.7, "PBE0-D3(BJ)": -91.9, "r²SCAN-D4": -107.1, "CCSD(T)": -91.6, "range": "27.4 kJ/mol, 30% of their mean size", "signs": "agree"}, "of_which_zero_point_kJ_mol": 4.2, "entropy_at_298_K_J_mol_K": -121.1, "parting": ["S–H 1.38 Å, order 0.85"], "forming": ["Ru–S 2.42 Å, order 0.55", "Ru–H 2.18 Å, order 0.12"], "charge_on_the_first_reactants_atoms_e": -0.08, "spin_on_them": 1.86, "structure_Å": "Ru 0.00 0.00 0.00; C -1.39 0.09 -1.76; H -2.41 0.48 -1.82; C -1.17 -1.26 -1.39; H -2.01 -1.92 -1.18; C 0.16 -1.76 -1.30; H 0.34 -2.80 -1.01; C 1.27 -0.90 -1.56; H 2.29 -1.28 -1.48; C 1.04 0.45 -1.95; H 1.88 1.11 -2.15; C -0.29 0.94 -2.05; H -0.47 1.99 -2.32; S -0.17 1.75 1.66; H 0.16 1.17 2.82; H 1.08 1.54 1.10"}]}], "rates": {"whole_spin": "triplet", "°C": [100, 200, 300, 400], "log10_rate_constant_cm3_per_molecule_and_s": {"ωB97M-V": [-9.4, -9.3, -9.3, -9.3], "PW6B95-D3(BJ)": [-9.4, -9.3, -9.3, -9.3], "PBE0-D3(BJ)": [-9.4, -9.3, -9.3, -9.3], "r²SCAN-D4": [-9.4, -9.3, -9.3, -9.3], "CCSD(T)": [-9.4, -9.3, -9.3, -9.3], "range": [0.0, 0.0, 0.0, 0.0]}, "ωB97M-V_log10_chance_per_collision": [0.0, 0.0, 0.0, 0.0], "ωB97M-V_limited_at_300_°C_by": "the reactants' meeting, so this is only a ceiling, and the need to line up can make the real rate far lower", "ωB97M-V_tunnelling_factor_at_the_highest_saddle": [1.0, 1.0, 1.0, 1.0]}, "doubts": ["A single product has to lose its energy in collisions, so at a reactor's low pressure the rate can be far lower, or the product may fall apart in another way.", "Some of these results are doubtful; see the notes after them."], "notes_on_the_results": {"doubts": ["The singlet saddle mixes spins (⟨S²⟩ is 1.00 in ωB97M-V, for 0), so one determinant describes it poorly, and nothing was projected out.", "The rate is the triplet path's, which the products in their lowest spins can reach only by a change of spin. That crossing wasn't calculated, and can make it far slower, unless they can first form in that spin at little cost.", "Its highest saddle lies below the free reactants in electronic energy, where transition-state theory overstates the rate. No barrier was sought on the way into the complex before it."]}, "run_times": ["search over shapes, conformers and spins, with the learned potential OrbMol-v2, 3 runs (3 to 16 atoms): 6 to 105 s each on 4 vCPUs (AMD EPYC, Intel Xeon).", "ωB97X-D3(BJ) relaxations and vibrations, and single points in four functionals, in PySCF, 2 runs (13 to 16 atoms): 1,203 to 2,371 s each on 8 vCPUs (AMD EPYC).", "ωB97X-D3(BJ) relaxations and vibrations, and single points in four functionals, in PySCF (3 atoms): 7 s on 4 vCPUs (Intel Xeon).", "search for a reaction's path, with the learned potential OrbMol-v2, 3 runs (16 atoms): 274 to 712 s each on 16 vCPUs (AMD EPYC, Intel Xeon).", "ωB97X-D3(BJ) saddle search and vibrations, and single points in four functionals, in PySCF, 2 runs (16 atoms): 1,437 to 2,833 s each on 8 vCPUs (AMD EPYC).", "CCSD(T) in PySCF, with no result as it passed its time limit: 24,004 s on 32 vCPUs (AMD EPYC).", "CCSD(T) in a triple-zeta basis, and MP2 in that and a quadruple-zeta one, in PySCF (16 atoms): 17,074 s on 60 vCPUs (Intel Xeon).", "ωB97X-V relaxations and vibrations, and single points in four functionals, in PySCF (13 atoms): 893 s on 16 vCPUs (AMD EPYC).", "CCSD(T) in a triple-zeta basis, and MP2 in that and a quadruple-zeta one, in PySCF, 2 runs (13 to 16 atoms): 4,297 to 8,299 s each on 32 vCPUs (AMD EPYC, Intel Xeon).", "CCSD(T) in a triple-zeta basis, and MP2 in that and a quadruple-zeta one, in PySCF (3 atoms): 4 s on 4 vCPUs (AMD EPYC)."]}